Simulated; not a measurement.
{"property": "how strain changes a point defect's energies", "host": "wurtzite AlN", "formula": "AlN", "defect": "Hf on a site of Al paired with S on a site of N", "symbol": "Hf_Al–S_N", "method": "Plane-wave PAW DFT, in a supercell of 300 sites with one k-point at Γ, Gaussian smearing of 0.01 eV and no symmetry, at 0 K and without vibrations, dispersion or spin–orbit coupling. Each charge starts from its own lowest site, structure and spin, which a search of many sites, rebonded shapes and random moves had found in r²SCAN and HSE06, without strain and with an older build. HSE06 relaxed the atoms to 0.005 eV/Å without strain, and to 0.01 at each strain of the series. DD-r²SCAN and r²SCAN each moved the atoms again, without strain. Each method has its own lattice and elastic constants, and its cutoff's middle is 510 eV in HSE06, 570 eV in DD-r²SCAN and 570 eV in r²SCAN. DD-r²SCAN is a dielectric-dependent global hybrid on r²SCAN, whose 23.6% of exact exchange is the inverse of r²SCAN's optical permittivity. G₀W₀ gives only the slope of the host's gap, on r²SCAN's orbitals and lattice and among 6×6×2 k-points, and warned that its gap or screening isn't converged. Each relaxed cell was searched for lower electronic states, with an open shell's net spin held. A strained one starts from the unstrained structure and magnetic order, so another form may come lower under strain. Dipoles come from the stress less the perfect supercell's, averaged over the defect's own symmetry. Charged formation energies have Kumagai and Oba's correction, with r²SCAN's static permittivity and its slope in the strain. Their dipoles take the band edge's own slope, in place of the program's estimated offset.", "known_error": "Against measurements, and as a share of their mean size, HSE06 missed the volumes of 12 dopants in Si, Ge, GaAs and diamond by 20% on average, the pressure shifts of 16 levels in Si, Ge, GaAs and InP by 19%, and the traceless dipoles of 6 defects in Si and diamond by 26%, with every clear sign right. Most of those levels' shifts are largely the band's own. No other host was checked, and so no oxide or nitride.", "definitions": "Strain and stress are positive in tension. The conventional cell's a lies along x and its b in the plane of x and y, and tensors are listed as xx, yy, zz, yz, xz and xy. The elastic dipole is minus the formation energy's slope in the strain, with the atoms' chemical potentials fixed. The relaxation volume is that energy's slope in the pressure, where 1 Å³ is 6.24 meV/GPa. It's the crystal's change of volume at a fixed number of sites. An atom's listed neighbours are only its nearest, and may leave out bonds that are over about a tenth longer. A charged defect's values depend on where its electrons go, and have the Fermi level tied to the valence band's top unless they name the conduction band. Where a strain splits either edge, dipoles and slopes take its mean, while the series takes the highest valence state and the lowest conduction one. Under biaxial strain the crystal is a film on the named plane with a free face, and under uniaxial stress a bar along the named direction with free sides, both by linear elasticity. Slopes are for the printed orientation under each equivalent plane or direction. The series takes at each sign the one that lowers the energy most, as if the defect could turn. Each charge is oriented and turned by itself, so the difference of two charges' printed slopes needn't be a level's. The values hold only for the printed form and its copies under the host's symmetry. Any form on an unlike site or along an unlike bond (basal instead of along c, or the reverse) wasn't strained, though it can lie close in energy and have slopes of the other sign.", "notes": ["At the charge +2: In the search this pair lay above its separated parts at every Fermi level, so it isn't bound, and would last only while they can't move."], "host_crystal": {"space_group": "P6_3mc", "a_b_c_Å": {"HSE06": [3.105, 3.105, 4.968], "DD-r²SCAN": [3.094, 3.094, 4.951], "r²SCAN": [3.107, 3.107, 4.979]}, "volume_per_atom_Å3": {"HSE06": 10.37, "DD-r²SCAN": 10.26, "r²SCAN": 10.41}, "bulk_modulus_GPa": {"HSE06": 212, "DD-r²SCAN": 220, "r²SCAN": 210}, "elastic_constants_in_HSE06_GPa": {"C11": 406, "C12": 140, "C13": 110, "C33": 381, "C44": 123, "C66": 133}, "band_gap_eV": {"HSE06": 5.62, "DD-r²SCAN": 6.79, "r²SCAN": 4.91}, "gap_under_pressure_meV_per_GPa": {"HSE06": 43.7, "DD-r²SCAN": 43.8, "r²SCAN": 42.1, "G₀W₀": 47.5}, "dipole_to_add_per_unit_charge_for_the_conduction_band_in_HSE06_eV": [12.2, 12.2, 4.4, 0.0, 0.0, 0.0]}, "states": [{"charge": 2, "net_spin_μB": 0, "structure_in_HSE06": {"point_group_within_0.1_Å": "3m", "in_words": "One Hf has 3 N at 2.01 Å, 1 N at 2.30 Å, 1 S at 2.45 Å and 3 Al at 2.80 Å, and lies 0.59 Å from a site of Al, which in the perfect crystal has 4 neighbours at a mean 1.89 Å. One S has 3 Al at 2.22 Å and 1 Hf at 2.45 Å, and lies on a site of N, which in the perfect crystal has 4 neighbours at a mean 1.89 Å. The host's other largest moves are Al by 0.33 Å, Al by 0.33 Å and Al by 0.33 Å.", "nearest_atoms_Å": ["Hf 0.00 0.00 -1.22", "S 0.00 0.00 1.23", "N 1.74 -1.00 -1.31", "N -1.74 -1.00 -1.31", "N 0.00 2.01 -1.31", "Al 1.82 -1.05 1.97", "Al -1.82 -1.05 1.97", "Al 0.00 2.10 1.97", "N 0.00 0.00 -3.52", "Al 1.69 -0.98 -3.23", "Al -1.69 -0.98 -3.23", "Al 0.00 1.95 -3.23"]}, "Bader_charges_and_volumes_in_HSE06": "Hf +2.35 e and 10.8 Å³; S -1.60 e and 22.6 Å³; the perfect host's Al +2.48 e and 3.7 Å³; the perfect host's N -2.48 e and 17.0 Å³", "elastic_dipole_eV": {"HSE06": [25.1, 25.1, 30.1, 0.0, 0.0, 0.0], "DD-r²SCAN": [26.2, 26.2, 31.2, 0.0, 0.0, 0.0], "r²SCAN": [25.2, 25.2, 30.4, 0.0, 0.0, 0.0]}, "relaxation_volume_Å3": {"HSE06": 20.4, "DD-r²SCAN": 20.4, "r²SCAN": 20.8}, "relaxation_volume_with_the_Fermi_level_at_the_conduction_band_Å3": {"HSE06": 34.4, "DD-r²SCAN": 34.5, "r²SCAN": 34.3}, "slopes_of_the_formation_energy": {"meV_per_%_of_biaxial_strain": {"(0 0 1)": {"HSE06": -329, "DD-r²SCAN": -348, "r²SCAN": -338}}, "meV_per_%_of_strain_under_uniaxial_stress": {"[1 0 0], [1 1 0], [0 1 0]": {"HSE06": -117, "DD-r²SCAN": -124, "r²SCAN": -120}}}}, {"charge": 1, "net_spin_μB": 1, "structure_in_HSE06": {"point_group_within_0.04_Å": "m", "in_words": "One Hf has 3 N at 2.03 to 2.11 Å, 1 N at 2.40 Å, 1 S at 2.41 Å and 3 Al at 2.79 to 2.83 Å, and lies 0.56 Å from a site of Al, which in the perfect crystal has 4 neighbours at a mean 1.89 Å. One S has 3 Al at 2.20 to 2.21 Å and 1 Hf at 2.41 Å, and lies on a site of N, which in the perfect crystal has 4 neighbours at a mean 1.89 Å. The host's other largest moves are Al by 0.31 Å, Al by 0.31 Å, Al by 0.31 Å and N by 0.30 Å. The largest moments, in μB, are 0.49 on Hf.", "nearest_atoms_Å": ["Hf 0.00 -0.05 -1.21", "S 0.00 0.05 1.21", "N 1.80 -0.97 -1.37", "N -1.80 -0.96 -1.37", "N 0.00 2.06 -1.33", "Al 1.80 -0.99 1.94", "Al -1.80 -0.99 1.94", "Al 0.00 2.13 1.94", "N 0.00 0.04 -3.60", "Al 1.68 -0.92 -3.26", "Al -1.68 -0.92 -3.26", "Al 0.00 1.96 -3.21"]}, "Bader_charges_and_volumes_in_HSE06": "Hf +2.01 e and 12.2 Å³; S -1.68 e and 22.5 Å³", "elastic_dipole_eV": {"HSE06": [28.4, 25.2, 27.8, 0.6, 0.0, 0.0], "DD-r²SCAN": [29.8, 26.4, 28.7, 0.8, 0.0, 0.0], "r²SCAN": [28.3, 25.3, 27.8, 0.8, 0.0, 0.0]}, "relaxation_volume_Å3": {"HSE06": 20.6, "DD-r²SCAN": 20.6, "r²SCAN": 20.8}, "relaxation_volume_with_the_Fermi_level_at_the_conduction_band_Å3": {"HSE06": 27.5, "DD-r²SCAN": 27.6, "r²SCAN": 27.5}, "slopes_of_the_formation_energy": {"meV_per_%_of_biaxial_strain": {"(0 0 1)": {"HSE06": -376, "DD-r²SCAN": -400, "r²SCAN": -382}}, "meV_per_%_of_strain_under_uniaxial_stress": {"[1 0 0]": {"HSE06": -154, "DD-r²SCAN": -164, "r²SCAN": -156}, "[1 1 0], [0 1 0]": {"HSE06": -123, "DD-r²SCAN": -132, "r²SCAN": -127}}}}, {"charge": 0, "net_spin_μB": 2, "structure_in_HSE06": {"point_group_within_0.04_Å": "3m", "in_words": "One Hf has 3 N at 2.10 Å, 1 S at 2.39 Å, 1 N at 2.45 Å and 3 Al at 2.78 Å, and lies 0.56 Å from a site of Al, which in the perfect crystal has 4 neighbours at a mean 1.89 Å. One S has 3 Al at 2.19 Å and 1 Hf at 2.39 Å, and lies on a site of N, which in the perfect crystal has 4 neighbours at a mean 1.89 Å. The host's other largest moves are N by 0.33 Å, N by 0.33 Å and N by 0.33 Å. The largest moments, in μB, are 0.88 on Hf and 0.17 on S.", "nearest_atoms_Å": ["Hf 0.00 0.00 -1.20", "S 0.00 0.00 1.20", "N 1.81 -1.05 -1.36", "N -1.81 -1.05 -1.36", "N 0.00 2.09 -1.36", "Al 1.78 -1.03 1.94", "Al -1.78 -1.03 1.94", "Al 0.00 2.06 1.94", "N 0.00 0.00 -3.64", "Al 1.65 -0.95 -3.21", "Al -1.65 -0.95 -3.21", "Al 0.00 1.91 -3.21"]}, "Bader_charges_and_volumes_in_HSE06": "Hf +1.72 e and 13.3 Å³; S -1.80 e and 22.6 Å³", "elastic_dipole_eV": {"HSE06": [28.9, 28.9, 26.1, 0.0, 0.0, 0.0], "DD-r²SCAN": [30.5, 30.5, 27.0, 0.0, 0.0, 0.0], "r²SCAN": [28.8, 28.8, 25.9, 0.0, 0.0, 0.0]}, "relaxation_volume_Å3": {"HSE06": 21.1, "DD-r²SCAN": 21.2, "r²SCAN": 21.2}, "slopes_of_the_formation_energy": {"meV_per_%_of_biaxial_strain": {"(0 0 1)": {"HSE06": -428, "DD-r²SCAN": -457, "r²SCAN": -434}}, "meV_per_%_of_strain_under_uniaxial_stress": {"[1 0 0], [1 1 0], [0 1 0]": {"HSE06": -152, "DD-r²SCAN": -163, "r²SCAN": -155}}}}], "levels": [{"transition": "(+2/+1)", "above_the_valence_band_eV": {"HSE06": 3.8, "DD-r²SCAN": 4.33, "r²SCAN": 3.25}, "growth_of_its_distance_from_the_valence_band_meV_per_GPa": {"HSE06": 1, "DD-r²SCAN": 1, "r²SCAN": 0}, "growth_of_its_distance_from_the_conduction_band_meV_per_GPa": {"HSE06": 43, "DD-r²SCAN": 43, "r²SCAN": 42}}, {"transition": "(+1/0)", "above_the_valence_band_eV": {"HSE06": 4.6, "DD-r²SCAN": 5.2, "r²SCAN": 4.05}, "growth_of_its_distance_from_the_valence_band_meV_per_GPa": {"HSE06": 3, "DD-r²SCAN": 4, "r²SCAN": 3}, "growth_of_its_distance_from_the_conduction_band_meV_per_GPa": {"HSE06": 40, "DD-r²SCAN": 40, "r²SCAN": 39}}], "agreement_of_the_methods": "Each of the defect's volumes and slopes has 3 methods. Of the 14 that aren't close to zero, they agree on every sign, and their range is a median 4% of the largest size. They agree on the order of the charges' volumes.", "series_in_HSE06": {"hydrostatic_pressure": {"volume_change_%": [-1.5, 0.0, 1.5], "pressure_GPa": [3.27, 0.0, -3.08], "band_gap_eV": [5.761, 5.623, 5.485], "charge_+2": {"change_in_formation_energy_meV": [411, 0, -398], "the_same_at_the_conduction_band_meV": [688, 0, -673], "mean_distance_from_Hf_to_its_3_nearest_N_Å": [2.001, 2.008, 2.014], "mean_distance_from_S_to_its_3_nearest_Al_Å": [2.214, 2.224, 2.235]}, "charge_+1": {"change_in_formation_energy_meV": [414, 0, -401], "the_same_at_the_conduction_band_meV": [552, 0, -538], "mean_distance_from_Hf_to_its_3_nearest_N_Å": [2.048, 2.055, 2.063], "mean_distance_from_S_to_its_3_nearest_Al_Å": [2.195, 2.205, 2.216]}, "charge_0": {"change_in_formation_energy_meV": [425, 0, -412], "mean_distance_from_Hf_to_its_3_nearest_N_Å": [2.091, 2.099, 2.107], "mean_distance_from_S_to_its_3_nearest_Al_Å": [2.177, 2.187, 2.197]}, "(+2/+1)_above_the_valence_band_eV": [3.803, 3.8, 3.796], "(+1/0)_above_the_valence_band_eV": [4.61, 4.6, 4.588]}, "biaxial_strain_on_(0 0 1)": {"strain_%": [-2.0, -1.0, 0.0, 1.0, 2.0], "stress_GPa": [-10.51, -5.05, 0.0, 4.65, 8.92], "volume_change_per_unit_strain": 1.42, "band_gap_eV": [6.014, 5.84, 5.623, 5.405, 5.189], "rise_of_the_valence_top_beyond_its_mean_slope_meV": [28, -2, 0, -4, -15], "charge_+2": {"change_in_formation_energy_meV": [731, 327, 0, -328, -658], "the_same_at_the_conduction_band_meV": [1514, 762, 0, -764, -1526], "mean_distance_from_Hf_to_its_3_nearest_N_Å": [1.987, 1.997, 2.008, 2.018, 2.03], "mean_distance_from_S_to_its_3_nearest_Al_Å": [2.201, 2.213, 2.224, 2.236, 2.249]}, "charge_+1": {"change_in_formation_energy_meV": [795, 378, 0, -374, -744], "the_same_at_the_conduction_band_meV": [1187, 595, 0, -592, -1178], "mean_distance_from_Hf_to_its_3_nearest_N_Å": [2.031, 2.043, 2.055, 2.068, 2.081], "mean_distance_from_S_to_its_3_nearest_Al_Å": [2.182, 2.194, 2.205, 2.218, 2.23]}, "charge_0": {"change_in_formation_energy_meV": [863, 430, 0, -425, -844], "mean_distance_from_Hf_to_its_3_nearest_N_Å": [2.07, 2.084, 2.099, 2.113, 2.128], "mean_distance_from_S_to_its_3_nearest_Al_Å": [2.165, 2.176, 2.187, 2.198, 2.211]}, "(+2/+1)_above_the_valence_band_eV": [3.864, 3.85, 3.8, 3.754, 3.714], "(+1/0)_above_the_valence_band_eV": [4.668, 4.653, 4.6, 4.548, 4.5]}, "uniaxial_stress_along_[1 0 0]_unless_another_is_named": {"strain_%": [-1.0, 0.0, 1.0], "stress_GPa": [-3.53, 0.0, 3.35], "volume_change_per_unit_strain": 0.51, "band_gap_eV": [5.698, 5.623, 5.544], "charge_+2": {"change_in_formation_energy_meV": [113, 0, -120], "the_same_at_the_conduction_band_meV": [264, 0, -277], "mean_distance_from_Hf_to_its_3_nearest_N_Å": [2.004, 2.008, 2.012], "mean_distance_from_S_to_its_3_nearest_Al_Å": [2.22, 2.224, 2.229]}, "charge_+1": {"direction": ["[1 1 0]", null, "[1 0 0]"], "change_in_formation_energy_meV": [116, 0, -156], "the_same_at_the_conduction_band_meV": [191, 0, -235], "mean_distance_from_Hf_to_its_3_nearest_N_Å": [2.051, 2.055, 2.06], "mean_distance_from_S_to_its_3_nearest_Al_Å": [2.201, 2.205, 2.21]}, "charge_0": {"change_in_formation_energy_meV": [149, 0, -155], "mean_distance_from_Hf_to_its_3_nearest_N_Å": [2.094, 2.099, 2.104], "mean_distance_from_S_to_its_3_nearest_Al_Å": [2.183, 2.187, 2.191]}, "(+2/+1)_above_the_valence_band_eV": [3.803, 3.8, 3.763], "(+1/0)_above_the_valence_band_eV": [4.633, 4.6, 4.601]}}, "run_times": ["HSE06 relaxation and search for lower states of the perfect supercell, in the DFT code (300 atoms): 30 s on one H100.", "HSE06 relaxation and search for lower states, in the DFT code, 3 runs (300 atoms): 35 to 51 s each on one H100.", "HSE06 relaxations and searches for lower states under strain of the perfect supercell, in the DFT code, 4 runs (300 atoms): 50 to 97 s each on one H200.", "HSE06 relaxations and searches for lower states under strain, in the DFT code, 3 runs (300 atoms): 220 to 314 s each on one H100.", "DD-r²SCAN relaxation and search for lower states of the perfect supercell, in the DFT code (300 atoms): 43 s on one H200.", "DD-r²SCAN relaxation and search for lower states, in the DFT code, 3 runs (300 atoms): 60 to 77 s each on one H100.", "r²SCAN relaxation and search for lower states of the perfect supercell, in the DFT code (300 atoms): 66 s on 16 vCPUs (AMD EPYC).", "r²SCAN relaxation and search for lower states, in the DFT code, 3 runs (300 atoms): 205 to 270 s each on 16 vCPUs (AMD EPYC 9755, Intel Xeon 6975P-C)."]}